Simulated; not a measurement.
{"material": "amorphous Mg₅₀Si₅₀ oxynitride with 7% N", "family": "silicate, aluminate and oxynitride glasses", "design": {"Al": 0, "Mg": 50, "Sr": 0, "La": 0, "Y": 0, "Sc": 0, "Ta": 0, "Ti": 0, "nitrogen": 7}, "nominal_atomic_percent": {"Mg": 20.41, "Si": 20.41, "O": 55.03, "N": 4.14}, "method": "One small cell of this glass, which a learned potential quenched from the melt. r²SCAN in the DFT code relaxed the atoms without spin, in a cell whose volume the potential had set, and HSE06 was run on the result. A gap lies between a cell's highest filled and lowest empty levels at Γ, so tail and defect states count. The formation energy is from the elements' crystals and O₂ and N₂ molecules, with no correction. The quench is many orders of magnitude faster than any real melt's, and the glass has no hydrogen or pores, so a deposited film may be denser or lighter. This composition may crystallise, unmix or lose nitrogen when it is really melted.", "check_against_measurements": "None of these values has been checked against measurements.", "atoms_in_the_cell": {"Mg": 17, "N": 4, "O": 45, "Si": 17}, "shows_crystalline_order": false, "formation_energy_ev_per_atom": -2.759, "r2scan_gap_ev": 3.957, "hse06_gap_ev": 4.951, "relaxation": {"converged": true, "steps": 6, "energy_change_ev": -0.076, "largest_force_left_ev_per_angstrom": 0.058}, "structure_from_the_learned_potential": {"cubic_cell_side_angstrom": 10.101, "positions_angstrom": {"Mg": [[1.085, 4.885, 7.218], [4.687, 7.519, 6.997], [1.816, 6.754, 0.434], [1.646, 1.976, 5.442], [4.875, 4.79, 5.5], [7.427, 4.771, 0.472], [7.738, 5.195, 7.399], [1.062, 3.85, 9.708], [7.311, 0.453, 2.871], [4.603, 4.733, 9.127], [2.535, 1.194, 1.009], [9.674, 9.209, 1.651], [7.196, 0.046, 6.533], [9.086, 3.244, 4.233], [9.585, 5.57, 1.97], [4.072, 0.212, 5.405], [5.065, 2.987, 1.916]], "N": [[7.713, 3.175, 7.529], [3.016, 1.546, 6.935], [4.937, 3.682, 7.336], [8.629, 7.438, 5.098]], "O": [[3.606, 0.666, 9.443], [7.726, 8.77, 2.072], [0.217, 9.264, 6.175], [5.594, 9.089, 9.522], [1.742, 9.729, 1.838], [5.506, 1.174, 1.098], [7.424, 2.388, 3.729], [1.382, 9.943, 8.426], [9.528, 5.139, 3.859], [8.162, 10.04, 4.791], [2.544, 5.084, 3.593], [5.389, 0.715, 3.909], [2.591, 7.806, 3.551], [3.104, 2.942, 1.968], [2.344, 0.297, 4.408], [0.695, 2.979, 2.951], [8.986, 0.762, 7.718], [0.916, 2.114, 0.484], [3.787, 6.445, 5.536], [1.419, 4.978, 1.316], [9.363, 8.35, 8.49], [2.774, 3.945, 8.714], [9.826, 2.317, 5.761], [8.257, 5.984, 9.151], [5.078, 3.411, 4.116], [3.675, 9.178, 7.12], [5.571, 7.293, 1.264], [5.061, 6.621, 8.743], [3.28, 7.817, 0.109], [2.424, 3.884, 6.099], [1.151, 6.546, 5.321], [0.819, 6.071, 8.86], [10.013, 7.34, 0.739], [6.261, 8.464, 6.171], [6.513, 5.898, 5.985], [9.062, 1.04, 1.919], [9.038, 3.728, 1.138], [6.003, 1.258, 8.471], [0.226, 8.904, 3.603], [6.256, 7.31, 3.737], [7.741, 6.078, 1.893], [0.249, 3.23, 8.097], [5.663, 4.093, 0.459], [9.419, 5.265, 6.466], [6.1, 1.658, 6.049]], "Si": [[5.996, 2.128, 4.439], [6.882, 7.388, 2.216], [4.842, 7.688, 9.983], [9.86, 2.373, 1.554], [9.333, 8.97, 4.899], [6.184, 2.565, 7.476], [5.262, 0.555, 9.755], [1.849, 9.268, 3.367], [9.568, 6.918, 9.281], [10.07, 9.604, 7.738], [9.219, 2.445, 7.292], [2.914, 0.228, 7.964], [3.278, 3.179, 7.321], [9.675, 6.094, 5.131], [6.91, 7.29, 5.221], [2.567, 6.465, 4.498], [2.016, 3.992, 2.5]]}}, "structure_relaxed_by_dft": {"cubic_cell_side_angstrom": 10.101, "positions_angstrom": {"Mg": [[1.055, 4.875, 7.227], [4.68, 7.534, 7.003], [1.824, 6.758, 0.401], [1.631, 1.993, 5.399], [4.914, 4.794, 5.472], [7.431, 4.751, 0.495], [7.721, 5.184, 7.401], [1.066, 3.821, 9.711], [7.358, 0.424, 2.921], [4.607, 4.747, 9.111], [2.612, 1.188, 1.056], [9.683, 9.2, 1.658], [7.2, 0.037, 6.543], [9.068, 3.273, 4.248], [9.597, 5.562, 1.961], [4.088, 0.234, 5.406], [5.068, 3.03, 1.889]], "N": [[7.683, 3.161, 7.48], [2.989, 1.562, 6.925], [4.911, 3.698, 7.306], [8.64, 7.437, 5.118]], "O": [[3.568, 0.656, 9.421], [7.749, 8.758, 2.076], [0.243, 9.277, 6.173], [5.588, 9.106, 9.535], [1.744, 9.719, 1.845], [5.375, 1.215, 1.078], [7.422, 2.372, 3.732], [1.367, 9.934, 8.426], [9.566, 5.152, 3.856], [8.168, 10.032, 4.811], [2.554, 5.118, 3.589], [5.41, 0.693, 3.874], [2.604, 7.831, 3.606], [3.12, 2.971, 2.001], [2.371, 0.33, 4.383], [0.708, 2.99, 2.976], [8.969, 0.749, 7.712], [0.973, 2.102, 0.519], [3.797, 6.428, 5.553], [1.42, 4.981, 1.31], [9.351, 8.337, 8.465], [2.759, 3.982, 8.687], [9.812, 2.315, 5.759], [8.26, 5.969, 9.16], [5.085, 3.386, 4.118], [3.653, 9.187, 7.101], [5.621, 7.262, 1.233], [5.076, 6.639, 8.722], [3.31, 7.794, 0.127], [2.368, 3.883, 6.089], [1.155, 6.536, 5.363], [0.81, 6.076, 8.849], [10.01, 7.343, 0.732], [6.257, 8.46, 6.171], [6.541, 5.888, 5.959], [9.102, 1.028, 1.956], [9.062, 3.698, 1.148], [5.977, 1.277, 8.476], [0.231, 8.921, 3.619], [6.27, 7.33, 3.738], [7.759, 6.058, 1.919], [0.207, 3.217, 8.121], [5.66, 4.129, 0.449], [9.397, 5.229, 6.459], [6.047, 1.611, 6.038]], "Si": [[5.991, 2.096, 4.42], [6.899, 7.379, 2.216], [4.868, 7.688, 9.976], [9.9, 2.36, 1.577], [9.34, 8.968, 4.919], [6.143, 2.56, 7.442], [5.219, 0.566, 9.743], [1.854, 9.28, 3.38], [9.561, 6.913, 9.28], [10.062, 9.601, 7.73], [9.196, 2.439, 7.283], [2.89, 0.237, 7.945], [3.25, 3.202, 7.294], [9.679, 6.087, 5.15], [6.917, 7.294, 5.222], [2.562, 6.475, 4.528], [2.017, 4.015, 2.507]]}}, "run_times": ["a learned potential's quench at 7 K/ps in LAMMPS, 4 melts to a run, 4 runs (397 to 401 atoms): 4,661 to 5,885 s each on 4 vCPUs (AMD EPYC).", "a learned potential's quench of 6 small cells in LAMMPS (83 atoms): 233 s on 4 vCPUs (AMD EPYC).", "r²SCAN relaxation, 6 runs (79 to 83 atoms): 23 to 38 s each on 16 vCPUs (AMD EPYC).", "r²SCAN single point, 6 runs (79 to 83 atoms): 5 to 12 s each on 16 vCPUs (AMD EPYC, Intel Xeon).", "HSE06 single point, 6 runs (79 to 83 atoms): 13 to 26 s each on 16 vCPUs (AMD EPYC, Intel Xeon)."]}